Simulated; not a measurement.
{"formula": "FrKF4", "space_group": "C2/c", "property": "orbital make-up of the electronic states", "method": {"name": "r²SCAN, with Löwdin's projections of the states", "program": "our DFT code", "known_error": "In our tests on 61 crystals, our DFT code and VASP agreed within 0.05 eV on a centre and 1 point on a share nine times in ten, but another choice of orbitals often changes a share by 10 to 60% of itself, and typically moves a centre by 0.1 eV, or by 0.3 for an early metal's d and 0.7 for a metal's p."}, "notes": ["Our DFT code projects the states on free atoms' orbitals, made orthogonal by Löwdin's method, and our own script averages over energy, so counts and shares are approximate.", "A shell's centre is the mean energy of the middle 80% of its filled states, over all its element's atoms, and its marks are the means around their 10% and 90% points. Its count includes its share of the bonds, so a formally empty shell has one too.", "What a shell has below the lowest energy that is counted, as in the 2s bands of N, O and F, is left out, so its count can be short.", "Energies are from the valence-band top, and states are counted down to −12 eV, or −17 for K 3p. A shell may have gaps between its marks, so its centre is a mean and needn't be a level. Weight in a distant band can pull a mark far out, and the centre too.", "The shares of the highest filled and the lowest empty state are means over any states that are degenerate with them. Those within 0.3 eV can differ, since a flatter band nearby can outweigh that state.", "The rest of the states lies in shells that aren't named, such as most elements' outer s, or in no orbital, as between the atoms. Most metals' empty p shells aren't projected on, so their neighbours' counts and shares take in part of that weight.", "The values leave out spin–orbit coupling.", "The remaining notes are on the crystal's structure and ground state.", "Nearly all the compounds of Fr from which the hull is built are copies of like elements' compounds, so a missing competing phase is likelier than usual.", "Where the moments lie on non-metals, the gap in r²SCAN can be far narrower than a hybrid functional's.", "With spin–orbit coupling a gap in r²SCAN is usually too narrow, so it needn't be nearer the real one than the gap without.", "r²SCAN can choose the wrong magnetic order, or give one to a crystal that really has none."], "values": {"filled_shells": {"K 3p": {"electrons_per_atom": 6.0, "centre_eV": -9.1, "lower_mark_eV": -9.2, "upper_mark_eV": -9.0}, "F 2p": {"electrons_per_atom": 5.4, "centre_eV": -0.9, "lower_mark_eV": -2.8, "upper_mark_eV": -0.1}}, "shares_within_0.3_eV_of_the_valence_band_top_percent": {"F 2p": 97, "the rest": 3}, "shares_within_0.3_eV_of_the_conduction_band_bottom_percent": {"F 2p": 96, "the rest": 4}, "shares_of_the_highest_filled_state_percent": {"F 2p": 96, "the rest": 4}, "shares_of_the_lowest_empty_state_percent": {"F 2p": 95, "the rest": 5}}, "structure": {"cell": {"a": 10.711, "b": 11.2, "c": 7.234, "beta": 133.74}, "sites": [["Fr", "4e", 0, 0.1404, 0.25], ["K", "4e", 0, 0.5418, 0.25], ["F", "8f", 0.135, 0.3586, 0.1927], ["F", "8f", 0.249, 0.0103, 0.2474]], "relaxed_in": "r²SCAN", "starting_structure": "a guess, made by putting other elements into another crystal's structure, with its cell estimated from like compounds, by learned potentials and a fit to DFT's volumes"}, "ground_state": {"method": "r²SCAN", "program": "our DFT code", "energy_above_hull_meV_per_atom": 34, "magnetic_order": "antiferromagnetic"}, "notes_on_the_results": {"notes": ["The highest energy at which K 3p holds most of the states is −8.93 eV, and the next band begins 4.90 eV above that."]}, "run_times": {"this_property": ["Our DFT code, r²SCAN single point with density of states (24 atoms, 48 k-points, 280-point k-mesh for the density of states, spin-polarised): 2.2 min on 16 vCPUs (Intel Xeon)."]}}